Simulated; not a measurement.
{"property": "how strain changes a point defect's energies", "host": "4H-SiC", "formula": "SiC", "defect": "C on a site of Si paired with Sc on a site of Si", "symbol": "C_Si–Sc_Si", "method": "Plane-wave PAW DFT, in a supercell of 400 sites with one k-point at Γ, Gaussian smearing of 0.01 eV and no symmetry, at 0 K and without vibrations, dispersion or spin–orbit coupling. Each charge starts from its own lowest site, structure and spin, which a search of many sites, rebonded shapes and random moves had found in r²SCAN and HSE06, without strain and with an older build. HSE06 relaxed the atoms to 0.005 eV/Å without strain, and to 0.01 at each strain of the series. DD-r²SCAN and r²SCAN each moved the atoms again, without strain. Each method has its own lattice and elastic constants, and its cutoff's middle is 390 eV in HSE06, 450 eV in DD-r²SCAN and 450 eV in r²SCAN. DD-r²SCAN is a dielectric-dependent global hybrid on r²SCAN, whose 15.1% of exact exchange is the inverse of r²SCAN's optical permittivity. G₀W₀ gives only the slope of the host's gap, on r²SCAN's orbitals and lattice and among 6×6×2 k-points. Each relaxed cell was searched for lower electronic states, with an open shell's net spin held. A strained one starts from the unstrained structure and magnetic order, so another form may come lower under strain. Dipoles come from the stress less the perfect supercell's, averaged over the defect's own symmetry. Charged formation energies have Kumagai and Oba's correction, with r²SCAN's static permittivity and its slope in the strain. Their dipoles take the band edge's own slope, in place of the program's estimated offset.", "known_error": "Against measurements, and as a share of their mean size, HSE06 missed the volumes of 12 dopants in Si, Ge, GaAs and diamond by 20% on average, the pressure shifts of 16 levels in Si, Ge, GaAs and InP by 19%, and the traceless dipoles of 6 defects in Si and diamond by 26%, with every clear sign right. Most of those levels' shifts are largely the band's own. No other host was checked, and so no oxide or nitride.", "definitions": "Strain and stress are positive in tension. The conventional cell's a lies along x and its b in the plane of x and y, and tensors are listed as xx, yy, zz, yz, xz and xy. The elastic dipole is minus the formation energy's slope in the strain, with the atoms' chemical potentials fixed. The relaxation volume is that energy's slope in the pressure, where 1 Å³ is 6.24 meV/GPa. It's the crystal's change of volume at a fixed number of sites. An atom's listed neighbours are only its nearest, and may leave out bonds that are over about a tenth longer. A charged defect's values depend on where its electrons go, and have the Fermi level tied to the valence band's top unless they name the conduction band. Where a strain splits either edge, dipoles and slopes take its mean, while the series takes the highest valence state and the lowest conduction one. Under biaxial strain the crystal is a film on the named plane with a free face, and under uniaxial stress a bar along the named direction with free sides, both by linear elasticity. Slopes are for the printed orientation under each equivalent plane or direction. The series takes at each sign the one that lowers the energy most, as if the defect could turn. Each charge is oriented and turned by itself, so the difference of two charges' printed slopes needn't be a level's. The values hold only for the printed form and its copies under the host's symmetry. Any form on an unlike site or along an unlike bond (basal instead of along c, or the reverse) wasn't strained, though it can lie close in energy and have slopes of the other sign.", "notes": [], "host_crystal": {"space_group": "P6_3mc", "a_b_c_Å": {"HSE06": [3.073, 3.073, 10.056], "DD-r²SCAN": [3.069, 3.069, 10.048], "r²SCAN": [3.078, 3.078, 10.077]}, "volume_per_atom_Å3": {"HSE06": 10.28, "DD-r²SCAN": 10.25, "r²SCAN": 10.33}, "bulk_modulus_GPa": {"HSE06": 233, "DD-r²SCAN": 235, "r²SCAN": 227}, "elastic_constants_in_HSE06_GPa": {"C11": 528, "C12": 115, "C13": 58, "C33": 577, "C44": 171, "C66": 207}, "band_gap_eV": {"HSE06": 3.15, "DD-r²SCAN": 3.51, "r²SCAN": 2.61}, "gap_under_pressure_meV_per_GPa": {"HSE06": 2.4, "DD-r²SCAN": 3.0, "r²SCAN": 2.2, "G₀W₀": 4.4}, "dipole_to_add_per_unit_charge_for_the_conduction_band_in_HSE06_eV": [-2.6, -2.6, 6.7, 0.0, 0.0, 0.0]}, "states": [{"charge": 1, "net_spin_μB": 0, "structure_in_HSE06": {"point_group_within_0.1_Å": "1", "in_words": "One Sc has 3 C at 2.10 to 2.16 Å, 1 C at 2.33 Å and 4 Si at 2.91 to 3.04 Å, and lies 0.31 Å from a site of Si, which in the perfect crystal has 4 neighbours at a mean 1.88 Å. One C has 4 C at 1.57 to 1.61 Å, and lies 0.16 Å from a site of Si, which in the perfect crystal has 4 neighbours at a mean 1.88 Å. The host's other largest moves are C by 0.80 Å and C by 0.70 Å.", "nearest_atoms_Å": ["Sc -0.61 -1.30 -0.14", "C 0.61 1.30 0.14", "C 1.21 0.07 -0.65", "C 1.98 1.46 -0.63", "C -0.68 2.02 -0.50", "C 0.69 1.24 1.74", "C -2.49 -0.48 -0.61", "C -0.82 -3.36 -0.62", "C -0.81 -1.44 2.01", "Si 0.78 -0.45 -2.54", "Si 2.37 -1.38 0.08", "Si -2.40 -0.53 -2.45", "Si -0.82 -3.26 -2.45"]}, "Bader_charges_and_volumes_in_HSE06": "Sc +1.81 e and 9.4 Å³; C +0.02 e and 7.2 Å³; the perfect host's C -2.87 e and 16.3 Å³; the perfect host's Si +2.87 e and 4.3 Å³", "elastic_dipole_eV": {"HSE06": [4.5, 0.7, -7.0, -0.2, -0.7, -2.6], "DD-r²SCAN": [5.0, 1.0, -6.6, -0.1, -0.7, -2.8], "r²SCAN": [5.1, 1.0, -6.4, -0.2, -0.7, -2.6]}, "relaxation_volume_Å3": {"HSE06": -0.4, "DD-r²SCAN": -0.2, "r²SCAN": -0.1}, "relaxation_volume_with_the_Fermi_level_at_the_conduction_band_Å3": {"HSE06": -0.1, "DD-r²SCAN": 0.3, "r²SCAN": 0.3}, "slopes_of_the_formation_energy": {"meV_per_%_of_biaxial_strain": {"(0 0 1)": {"HSE06": -66, "DD-r²SCAN": -72, "r²SCAN": -73}}, "meV_per_%_of_strain_under_uniaxial_stress": {"[1 0 0]": {"HSE06": -49, "DD-r²SCAN": -53, "r²SCAN": -54}, "[1 1 0]": {"HSE06": 13, "DD-r²SCAN": 12, "r²SCAN": 11}, "[0 1 0]": {"HSE06": -42, "DD-r²SCAN": -46, "r²SCAN": -44}}}}, {"charge": 0, "net_spin_μB": 1, "structure_in_HSE06": {"point_group_within_0.04_Å": "m", "in_words": "One Sc has 4 C at 2.10 to 2.22 Å and 2 Si at 3.01 Å, and lies 0.26 Å from a site of Si, which in the perfect crystal has 4 neighbours at a mean 1.88 Å. One C has 3 C at 1.41 to 1.55 Å, and lies 0.61 Å from a site of Si, which in the perfect crystal has 4 neighbours at a mean 1.89 Å. The host's other largest moves are C by 0.58 Å. The largest moments, in μB, are 0.54 on C.", "nearest_atoms_Å": ["Sc -0.96 -0.56 1.08", "C 0.96 0.56 -1.08", "C 0.84 0.48 0.32", "C 1.89 -0.47 -1.78", "C 0.54 1.87 -1.78", "C -1.09 -2.60 0.61", "C -2.79 0.35 0.61", "C -1.08 -0.62 3.26", "C -1.31 -0.76 -1.87", "Si -1.11 -2.49 -1.22", "Si -2.71 0.28 -1.22"]}, "Bader_charges_and_volumes_in_HSE06": "Sc +1.81 e and 9.4 Å³; C -0.01 e and 7.6 Å³", "elastic_dipole_eV": {"HSE06": [14.7, 6.4, -2.3, 1.3, 2.2, 7.2], "DD-r²SCAN": [15.2, 6.7, -2.2, 1.3, 2.3, 7.3], "r²SCAN": [14.5, 6.3, -2.3, 1.2, 2.1, 7.1]}, "relaxation_volume_Å3": {"HSE06": 4.3, "DD-r²SCAN": 4.4, "r²SCAN": 4.3}, "slopes_of_the_formation_energy": {"meV_per_%_of_biaxial_strain": {"(0 0 1)": {"HSE06": -215, "DD-r²SCAN": -223, "r²SCAN": -212}}, "meV_per_%_of_strain_under_uniaxial_stress": {"[1 0 0], [1 1 0]": {"HSE06": -135, "DD-r²SCAN": -140, "r²SCAN": -134}, "[0 1 0]": {"HSE06": 15, "DD-r²SCAN": 13, "r²SCAN": 14}}}}, {"charge": -1, "net_spin_μB": 0, "structure_in_HSE06": {"point_group_within_0.1_Å": "1", "in_words": "One Sc has 4 C at 2.10 to 2.14 Å and 3 Si at 2.97 to 3.03 Å, and lies on a site of Si, which in the perfect crystal has 4 neighbours at a mean 1.88 Å. One C has 4 C at 1.59 to 1.68 Å, and lies on a site of Si, which in the perfect crystal has 4 neighbours at a mean 1.88 Å. The host's other largest moves are C by 0.40 Å.", "nearest_atoms_Å": ["C 1.55 0.01 0.05", "Sc -1.55 -0.01 -0.05", "C 0.35 0.86 -0.56", "C 2.90 0.75 -0.48", "C 1.50 -0.02 1.73", "C 1.50 -1.59 -0.49", "C -1.60 -2.02 -0.62", "C -3.33 0.97 -0.63", "C -1.60 -0.02 2.10", "Si 0.04 0.86 -2.40", "Si -1.59 -1.85 -2.44", "Si -3.17 0.88 -2.45"]}, "Bader_charges_and_volumes_in_HSE06": "Sc +1.79 e and 9.1 Å³; C +0.10 e and 6.9 Å³", "elastic_dipole_eV": {"HSE06": [3.7, -2.2, -3.4, 0.4, -0.3, 0.6], "DD-r²SCAN": [4.2, -1.7, -2.9, 0.5, -0.3, 0.6], "r²SCAN": [3.9, -1.9, -2.8, 0.5, -0.4, 0.6]}, "relaxation_volume_Å3": {"HSE06": -0.4, "DD-r²SCAN": -0.1, "r²SCAN": -0.2}, "relaxation_volume_with_the_Fermi_level_at_the_conduction_band_Å3": {"HSE06": -0.8, "DD-r²SCAN": -0.6, "r²SCAN": -0.5}, "slopes_of_the_formation_energy": {"meV_per_%_of_biaxial_strain": {"(0 0 1)": {"HSE06": -22, "DD-r²SCAN": -31, "r²SCAN": -25}}, "meV_per_%_of_strain_under_uniaxial_stress": {"[1 0 0]": {"HSE06": -44, "DD-r²SCAN": -48, "r²SCAN": -44}, "[1 1 0]": {"HSE06": 4, "DD-r²SCAN": -1, "r²SCAN": 1}, "[0 1 0]": {"HSE06": 15, "DD-r²SCAN": 12, "r²SCAN": 14}}}}], "levels": [{"transition": "(+1/0)", "notes": ["These charges' lowest forms are different centres, on unlike sites, along unlike axes or with their parts exchanged. So this level and its shifts hold only if the defect can move from one to the other.", "In r²SCAN it lies outside the gap."], "above_the_valence_band_eV": {"HSE06": 0.25, "DD-r²SCAN": 0.13, "r²SCAN": -0.39}, "growth_of_its_distance_from_the_valence_band_meV_per_GPa": {"HSE06": 29, "DD-r²SCAN": 29, "r²SCAN": 27}, "growth_of_its_distance_from_the_conduction_band_meV_per_GPa": {"HSE06": -27, "DD-r²SCAN": -26, "r²SCAN": -25}}, {"transition": "(0/-1)", "notes": ["These charges' lowest forms are different centres, on unlike sites, along unlike axes or with their parts exchanged. So this level and its shifts hold only if the defect can move from one to the other."], "above_the_valence_band_eV": {"HSE06": 1.14, "DD-r²SCAN": 1.4, "r²SCAN": 0.94}, "growth_of_its_distance_from_the_valence_band_meV_per_GPa": {"HSE06": -29, "DD-r²SCAN": -28, "r²SCAN": -28}, "growth_of_its_distance_from_the_conduction_band_meV_per_GPa": {"HSE06": 32, "DD-r²SCAN": 31, "r²SCAN": 30}}], "agreement_of_the_methods": "Each of the defect's volumes and slopes has 3 methods. Of the 16 that aren't close to zero, they agree on every sign, and their range is a median 8% of the largest size. They agree on the order of the charges' volumes.", "series_in_HSE06": {"hydrostatic_pressure": {"volume_change_%": [-1.5, 0.0, 1.5], "pressure_GPa": [3.6, 0.0, -3.38], "band_gap_eV": [3.154, 3.146, 3.137], "charge_+1": {"change_in_formation_energy_meV": [-14, 0, 4], "the_same_at_the_conduction_band_meV": [-6, 0, -5], "mean_distance_from_Sc_to_its_4_nearest_C_Å": [2.17, 2.18, 2.191], "mean_distance_from_C_to_its_4_nearest_C_Å": [1.585, 1.593, 1.6]}, "charge_0": {"change_in_formation_energy_meV": [91, 0, -95], "mean_distance_from_Sc_to_its_4_nearest_C_Å": [2.136, 2.149, 2.161], "mean_distance_from_C_to_its_3_nearest_C_Å": [1.495, 1.5, 1.506]}, "charge_-1": {"change_in_formation_energy_meV": [-12, 0, 8], "mean_distance_from_Sc_to_its_4_nearest_C_Å": [2.114, 2.125, 2.135], "mean_distance_from_C_to_its_4_nearest_C_Å": [1.64, 1.649, 1.659]}, "(+1/0)_between_different_centres_above_the_valence_band_eV": [0.36, 0.254, 0.155], "(0/-1)_between_different_centres_above_the_valence_band_eV": [1.036, 1.139, 1.242]}, "biaxial_strain_on_(0 0 1)": {"strain_%": [-2.0, -1.0, 0.0, 1.0, 2.0], "stress_GPa": [-13.71, -6.58, 0.0, 6.06, 11.62], "volume_change_per_unit_strain": 1.8, "band_gap_eV": [2.986, 3.073, 3.146, 3.145, 3.042], "rise_of_the_valence_top_beyond_its_mean_slope_meV": [14, 3, 0, 62, 158], "charge_+1": {"change_in_formation_energy_meV": [62, 50, 0, -23, -46], "the_same_at_the_conduction_band_meV": [-98, -23, 0, -24, -150], "mean_distance_from_Sc_to_its_4_nearest_C_Å": [2.153, 2.166, 2.18, 2.196, 2.212], "mean_distance_from_C_to_its_4_nearest_C_Å": [1.579, 1.586, 1.593, 1.599, 1.606]}, "charge_0": {"change_in_formation_energy_meV": [367, 200, 0, -228, -481], "mean_distance_from_Sc_to_its_4_nearest_C_Å": [2.115, 2.132, 2.149, 2.166, 2.184], "mean_distance_from_C_to_its_3_nearest_C_Å": [1.488, 1.494, 1.5, 1.507, 1.513]}, "charge_-1": {"change_in_formation_energy_meV": [-15, 7, 0, -92, -235], "mean_distance_from_Sc_to_its_4_nearest_C_Å": [2.095, 2.11, 2.125, 2.14, 2.156], "mean_distance_from_C_to_its_4_nearest_C_Å": [1.631, 1.64, 1.649, 1.659, 1.669]}, "(+1/0)_between_different_centres_above_the_valence_band_eV": [0.559, 0.404, 0.254, 0.049, -0.18], "notes": ["At +2%, (+1/0) lies in the valence band, so the charge +1 isn't stable in the gap there, though the supercell holds it."], "(0/-1)_between_different_centres_above_the_valence_band_eV": [0.758, 0.946, 1.139, 1.276, 1.385]}, "uniaxial_stress_along_[1 0 0]_unless_another_is_named": {"strain_%": [-1.0, 0.0, 1.0], "stress_GPa": [-5.12, 0.0, 4.87], "volume_change_per_unit_strain": 0.71, "band_gap_eV": [3.04, 3.146, 3.068], "rise_of_the_valence_top_beyond_its_mean_slope_meV": [55, 0, 50], "charge_+1": {"direction": ["[1 1 0]", null, "[1 0 0]"], "change_in_formation_energy_meV": [29, 0, -6], "the_same_at_the_conduction_band_meV": [-77, 0, -84], "mean_distance_from_Sc_to_its_4_nearest_C_Å": [2.173, 2.18, 2.188], "mean_distance_from_C_to_its_4_nearest_C_Å": [1.593, 1.593, 1.597]}, "charge_0": {"direction": ["[0 1 0]", null, "[1 0 0]"], "change_in_formation_energy_meV": [-22, 0, -147], "mean_distance_from_Sc_to_its_4_nearest_C_Å": [2.144, 2.149, 2.157], "mean_distance_from_C_to_its_3_nearest_C_Å": [1.495, 1.5, 1.501]}, "charge_-1": {"direction": ["[0 1 0]", null, "[1 0 0]"], "change_in_formation_energy_meV": [-76, 0, -99], "mean_distance_from_Sc_to_its_4_nearest_C_Å": [2.119, 2.125, 2.131], "mean_distance_from_C_to_its_4_nearest_C_Å": [1.645, 1.649, 1.651]}, "(+1/0)_between_different_centres_above_the_valence_band_eV": [0.203, 0.254, 0.113], "(0/-1)_between_different_centres_above_the_valence_band_eV": [1.085, 1.139, 1.187]}}, "run_times": ["HSE06 relaxation and search for lower states of the perfect supercell, in the DFT code (400 atoms): 36 s on one H200.", "HSE06 relaxation and search for lower states, in the DFT code, 3 runs (400 atoms): 35 to 43 s each on one H100.", "HSE06 relaxations and searches for lower states under strain of the perfect supercell, in the DFT code, 4 runs (400 atoms): 63 to 113 s each on one H200.", "HSE06 relaxations and searches for lower states under strain of the perfect supercell, in the DFT code (400 atoms): 61 s on one H100.", "HSE06 relaxations and searches for lower states under strain, in the DFT code, 3 runs (400 atoms): 217 to 304 s each on one H100.", "DD-r²SCAN relaxation and search for lower states of the perfect supercell, in the DFT code (400 atoms): 45 s on one H100.", "DD-r²SCAN relaxation and search for lower states, in the DFT code, 3 runs (400 atoms): 62 to 66 s each on one H100.", "r²SCAN relaxation and search for lower states of the perfect supercell, in the DFT code (400 atoms): 122 s on 16 vCPUs (AMD EPYC).", "r²SCAN relaxation and search for lower states, in the DFT code, 3 runs (400 atoms): 307 to 365 s each on 16 vCPUs (AMD EPYC 9755, Intel Xeon 6975P-C, Intel Xeon Platinum 8124M)."]}